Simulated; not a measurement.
{"material": "P4₂/nmc ZrO₂(001) on P4₂/mnm ZnF₂(100)", "family": "junctions of semiconductors and insulators", "design": {"substrate": "ZnF2", "film": "ZrO2 P4_2/nmc", "fit": 1}, "method": "One abrupt interface between two stoichiometric slabs in vacuum, at 0 K, with the film strained to the substrate. Indices are on the axes of each space group's standard setting. Each crystal was relaxed beforehand in r²SCAN+rVV10 in VASP. The learned potential PET-MAD ranked its faces and endings, and with D3 chose the arrangement, and but for magnetic metals and some other magnets set the film's thinning and inner displacements and each slab's far face, which DFT holds as they are. r²SCAN+rVV10 in our DFT code (PAW, 480 eV, dipole correction) relaxed up to 6 Å on each side of the interface, and the same atoms of each slab alone, for up to three pairs of endings. The values are those of the pair with the highest work of separation less the cost of its two cuts, which is the potential's less what the bare slabs gain in DFT. Band edges are those of the unstrained bulk crystals in HSE06, plus any spin–orbit shift from r²SCAN in VASP, lined up by the atoms' potentials in each slab's middle, and followed to the interface along any field there.", "check_against_measurements": {"summary": "The valence offsets were compared with published measurements on 103 pairs, whatever face was measured, and the conduction offsets on 40, many of them derived from measured gaps. They were 0.91 and 0.93 eV off (root mean square). Half of the valence offsets were within 0.38 eV, but 19 missed by over 1 eV, and the worst by 3.9 eV. Sorted afterwards, those with a face that is said to be made neutral by a partly filled plane, or with a warning of a field, did no better than predicting no change, and those with a gap of over 6 eV were about 1.2 eV off. The work and the dipole are unchecked. About a fifth of the library was added after this comparison: most of its magnets, ordered alloys and semimetals, every crystal of over 24 atoms, and those with Pr, Nd or a noble gas.", "properties": {"valence offset": {"bar": "missed, with a mean error in a change of 0.92 eV, against a bar of 0.35 and 1.76 for predicting no change", "least_change_taken_as_resolved": "0.95 eV"}, "conduction offset": {"bar": "missed, with a mean error in a change of 0.70 eV, against a bar of 0.35 and 1.42 for predicting no change", "least_change_taken_as_resolved": "0.95 eV"}}}, "warnings": ["Nothing tests how far the two crystals would react in time, or whether this interface could be grown. Other faces, endings or oxygen contents can give very different values."], "caution": "Some of these results are doubtful; see the notes after them.", "substrate": {"formula": "ZnF2", "space_group": "P4_2/mnm", "lattice_lengths_A": [4.683, 4.683, 3.132], "face": "(100)", "cells_in_the_ending": 1, "outer_planes_before_relaxing": "F, Zn at 0.9 Å, F at 1.8 Å, F at 2.3 Å", "on_the_relaxed_bare_face": "each element's outermost atom lies at a depth of 0.0 Å for F and 1.0 Å for Zn", "hse06_gap_eV": 6.15, "r2scan_rvv10_gap_without_spin_orbit_coupling_eV": 4.2, "spin_orbit_coupling_included": true, "bare_ionisation_energy_eV": 10.45, "bare_electron_affinity_eV": 4.29}, "film": {"formula": "ZrO2", "space_group": "P4_2/nmc", "lattice_lengths_A": [3.596, 3.596, 5.201], "face": "(001)", "cells_in_the_ending": 1, "outer_planes_before_relaxing": "O, Zr at 1.0 Å, O at 2.1 Å, O at 2.6 Å", "on_the_relaxed_bare_face": "each element's outermost atom lies at a depth of 0.0 Å for O and 1.0 Å for Zr", "note": "The lattice lengths are the unstrained crystal's, and the bare levels the strained film's.", "hse06_gap_eV": 5.69, "r2scan_rvv10_gap_without_spin_orbit_coupling_eV": 4.58, "spin_orbit_coupling_included": true, "bare_ionisation_energy_eV": 8.96, "bare_electron_affinity_eV": 3.27}, "fit": "6 cells of ZrO₂(001) on 5 of ZnF₂(100), with [120] along [012], in 73.3 Å² and 246 atoms; the film is strained by −2.6% and −2.9% in the plane and +1.4% along its normal", "values": {"valence_offset_eV": 1.51, "conduction_offset_eV": 1.05, "work_of_separation_J_per_m2": 1.58, "shortest_distance_across_A": 1.89, "interface_dipole_eV": 0.03, "alignment": "staggered (type II), with the lower conduction edge in ZnF₂ and the higher valence edge in ZrO₂"}, "standard_errors": {}, "definitions": {"valence_offset_eV": "The film's valence edge less the substrate's.", "conduction_offset_eV": "The film's conduction edge less the substrate's.", "work_of_separation_J_per_m2": "The energy to part the interface into two relaxed slabs, with the film still strained.", "shortest_distance_across_A": "The shortest distance between an atom of the substrate and one of the film.", "interface_dipole_eV": "How far joining raises the film's levels against the substrate's, from where a common vacuum level puts them."}, "search": ["the learned potential PET-MAD, with D3's dispersion, relaxed 32 placings, and has a work of separation of 1.56 J/m² for this one", "ZnF₂ ends, before relaxing and in one cell of its face, in F, Zn at 0.9 Å, F at 1.8 Å, F at 2.3 Å", "ZrO₂ ends, before relaxing and in one cell of its face, in O, Zr at 1.0 Å, O at 2.1 Å, O at 2.6 Å"], "other_endings": [], "bonding": "shortest distance across 1.89 Å (O–Zn, the film's atom first); contacts within 1.17 times their covalent radii and 0.7 Å of both atoms' shortest: O–Zn 8.2 per nm² at 1.89–2.04 Å, Zr–F 12.3 per nm² at 2.21–2.60 Å", "structure": {"cell_A": [[-6.264, 4.683, 0.0], [-3.132, -9.366, 0.0], [0.0, 0.0, 50.4]], "symbols": "F Zn F F Zn F F Zn F F Zn F F Zn F F Zn F F Zn F F Zn F F Zn F F Zn F F Zn F F Zn F F Zn F F Zn F F Zn F F Zn F F Zn F F Zn F F Zn F F Zn F F Zn F F Zn F F Zn F F Zn F F Zn F F Zn F F Zn F F Zn F F Zn F F Zn F F Zn F F Zn F F Zn F F Zn F F Zn F F Zn F F Zn F F Zn F F Zn F F Zn F O Zr O O Zr O O Zr O O Zr O O Zr O O Zr O O Zr O O Zr O O Zr O O Zr O O Zr O O Zr O O Zr O O Zr O O Zr O O Zr O O Zr O O Zr O O Zr O O Zr O O Zr O O Zr O O Zr O O Zr O O Zr O O Zr O O Zr O O Zr O O Zr O O Zr O O Zr O O Zr O O Zr O O Zr O O Zr O O Zr O O Zr O O Zr O O Zr O O Zr O O Zr O O Zr O", "substrate_atoms": 120, "positions_from_the_learned_potential_A": [[-6.27, -2.96, 6.68], [-4.7, -2.38, 7.65], [-6.27, -1.31, 8.53], [-4.7, -3.71, 9.14], [-6.26, -4.68, 10.03], [-4.7, -0.94, 10.93], [-6.26, -3.27, 11.46], [-4.7, -2.34, 12.37], [-6.26, -1.42, 13.3], [-4.7, -3.76, 13.79], [-6.26, -4.68, 14.71], [-4.7, -0.92, 15.64], [-6.26, -3.26, 16.13], [-4.7, -2.34, 17.05], [-6.26, -1.42, 17.98], [-4.7, -3.76, 18.47], [-6.26, -4.68, 19.4], [-4.69, -0.91, 20.34], [-6.29, -3.31, 20.83], [-4.77, -2.39, 21.76], [-6.26, -1.62, 22.78], [-4.62, -3.8, 23.4], [-6.31, -4.32, 24.3], [-3.13, 1.38, 25.28], [-6.27, 1.72, 6.68], [-4.7, 2.31, 7.65], [-6.27, 3.37, 8.53], [-4.7, 0.97, 9.14], [-6.26, 0.01, 10.03], [-7.83, -5.62, 10.93], [-6.26, 1.41, 11.46], [-4.7, 2.34, 12.37], [-6.26, 3.26, 13.3], [-4.7, 0.92, 13.79], [-6.26, 0.0, 14.71], [-7.83, -5.61, 15.64], [-6.26, 1.42, 16.13], [-4.7, 2.34, 17.05], [-6.26, 3.26, 17.98], [-4.7, 0.92, 18.47], [-6.26, 0.0, 19.4], [-7.85, -5.55, 20.35], [-6.21, 1.49, 20.79], [-4.59, 2.4, 21.7], [-6.2, 3.04, 22.87], [-4.64, 0.79, 22.99], [-6.11, 1.28, 24.13], [-7.97, -5.18, 25.17], [-3.14, -2.96, 6.68], [-1.57, -2.38, 7.65], [-3.13, -1.31, 8.53], [-1.56, -3.71, 9.14], [-3.13, -4.68, 10.03], [-1.56, -0.94, 10.93], [-3.13, -3.27, 11.46], [-1.57, -2.34, 12.37], [-3.13, -1.42, 13.3], [-1.57, -3.76, 13.79], [-3.13, -4.68, 14.71], [-1.57, -0.92, 15.64], [-3.13, -3.26, 16.13], [-1.57, -2.34, 17.05], [-3.13, -1.42, 17.98], [-1.57, -3.76, 18.47], [-3.13, -4.68, 19.4], [-1.56, -0.9, 20.35], [-3.19, -3.31, 20.84], [-1.57, -2.41, 21.6], [-3.13, -1.58, 22.61], [-1.45, -3.79, 23.08], [-2.91, -4.68, 24.1], [-1.64, -1.34, 24.9], [-3.14, 1.72, 6.68], [-4.7, -7.06, 7.65], [-6.27, -6.0, 8.53], [-1.56, 0.97, 9.14], [-3.13, 0.01, 10.03], [-4.7, -5.62, 10.93], [-3.13, 1.41, 11.46], [-4.7, -7.02, 12.37], [-6.26, -6.1, 13.3], [-1.57, 0.92, 13.79], [-3.13, 0.0, 14.71], [-4.7, -5.61, 15.64], [-3.13, 1.42, 16.13], [-4.7, -7.02, 17.05], [-6.26, -6.1, 17.98], [-1.57, 0.92, 18.47], [-3.13, 0.0, 19.4], [-4.7, -5.59, 20.36], [-3.09, 1.47, 20.77], [-4.71, -6.99, 21.81], [-6.26, -6.06, 22.78], [-1.71, 0.76, 23.04], [-3.3, -0.27, 24.02], [-2.89, -6.31, 25.45], [-3.14, -7.64, 6.68], [-7.83, -2.38, 7.65], [-3.13, -6.0, 8.53], [-7.83, -3.71, 9.14], [-3.13, -9.36, 10.03], [-7.83, -0.94, 10.93], [-3.13, -7.96, 11.46], [-7.83, -2.34, 12.37], [-3.13, -6.1, 13.3], [-7.83, -3.76, 13.79], [0.0, 0.0, 14.71], [-7.83, -0.92, 15.64], [-3.13, -7.95, 16.13], [-7.83, -2.34, 17.05], [-3.13, -6.1, 17.98], [-7.83, -3.76, 18.47], [0.0, 0.0, 19.4], [-7.82, -0.87, 20.38], [-3.15, -7.91, 20.85], [-7.82, -2.33, 21.79], [-3.14, -6.07, 22.74], [-7.98, -3.8, 23.17], [-0.22, 0.03, 24.08], [-6.66, -0.33, 25.36], [-3.19, -6.51, 43.72], [-3.97, -4.95, 42.73], [-2.41, -4.17, 41.74], [-3.19, -6.51, 41.06], [-7.89, -1.04, 40.05], [-2.4, -4.16, 39.01], [-3.19, -6.5, 38.44], [-3.97, -4.94, 37.39], [-2.4, -4.16, 36.33], [-3.19, -6.5, 35.83], [-7.88, -1.04, 34.76], [-2.4, -4.16, 33.69], [-3.19, -6.5, 33.19], [-3.97, -4.94, 32.12], [-2.4, -4.17, 31.08], [-3.2, -6.51, 30.58], [-7.88, -1.06, 29.52], [-2.41, -4.18, 28.47], [-3.14, -6.57, 27.97], [-4.0, -5.03, 26.94], [-2.73, -3.83, 25.83], [-1.62, -1.83, 43.72], [-2.41, -0.27, 42.73], [-0.84, 0.51, 41.74], [-1.62, -1.83, 41.06], [-6.33, 3.64, 40.05], [-0.84, 0.52, 39.01], [-1.62, -1.82, 38.44], [-2.41, -0.26, 37.39], [-0.84, 0.52, 36.33], [-1.62, -1.82, 35.83], [-6.32, 3.65, 34.76], [-0.84, 0.52, 33.69], [-1.62, -1.82, 33.19], [-2.41, -0.26, 32.12], [-0.84, 0.52, 31.08], [-1.62, -1.83, 30.5], [-6.31, 3.64, 29.46], [-0.91, 0.47, 28.47], [-1.68, -1.81, 27.79], [-2.31, -0.16, 26.8], [-3.84, -8.67, 25.89], [-3.19, 1.3, 43.72], [-3.97, 2.85, 42.73], [-5.54, -5.73, 41.74], [-3.19, 1.29, 41.06], [-4.76, -7.28, 40.05], [-5.54, -5.72, 39.01], [-3.19, 1.3, 38.44], [-3.97, 2.86, 37.39], [-5.54, -5.72, 36.33], [-3.19, 1.3, 35.83], [-4.75, -7.28, 34.76], [-5.54, -5.72, 33.69], [-3.19, 1.31, 33.19], [-3.97, 2.86, 32.12], [-5.54, -5.72, 31.07], [-3.19, 1.3, 30.54], [-4.74, -7.31, 29.5], [-5.48, -5.71, 28.45], [-3.2, 1.35, 27.86], [-4.01, 2.83, 26.71], [-5.57, -5.49, 25.8], [-7.89, -4.95, 43.72], [-8.67, -3.39, 42.73], [-7.11, -2.61, 41.74], [-7.89, -4.95, 41.06], [-6.33, -4.16, 40.05], [-7.1, -2.6, 39.01], [-7.88, -4.94, 38.44], [-8.67, -3.38, 37.39], [-7.1, -2.6, 36.33], [-7.88, -4.94, 35.83], [-6.32, -4.16, 34.76], [-7.1, -2.6, 33.69], [-7.88, -4.94, 33.19], [-8.67, -3.38, 32.12], [-7.1, -2.59, 31.07], [-7.89, -4.93, 30.51], [-6.31, -4.17, 29.46], [-7.09, -2.61, 28.44], [-7.87, -4.97, 27.82], [-8.46, -3.3, 26.8], [-6.73, -2.94, 25.77], [-4.76, -3.39, 43.72], [-5.54, -1.83, 42.73], [-3.97, -1.05, 41.74], [-4.76, -3.39, 41.06], [-3.2, -2.6, 40.05], [-3.97, -1.04, 39.01], [-4.75, -3.38, 38.44], [-5.54, -1.82, 37.39], [-3.97, -1.04, 36.33], [-4.75, -3.38, 35.83], [-3.19, -2.6, 34.76], [-3.97, -1.04, 33.69], [-4.75, -3.38, 33.19], [-5.54, -1.82, 32.12], [-3.96, -1.06, 31.07], [-4.75, -3.38, 30.52], [-3.22, -2.57, 29.45], [-3.98, -0.99, 28.42], [-4.73, -3.34, 27.84], [-5.47, -1.73, 26.8], [-3.98, -0.96, 25.75], [-6.32, -0.27, 43.72], [-7.1, 1.29, 42.73], [-5.54, 2.08, 41.74], [-6.32, -0.27, 41.06], [-4.76, 0.52, 40.05], [-5.54, 2.08, 39.01], [-6.32, -0.26, 38.44], [-7.1, 1.3, 37.39], [-5.54, 2.08, 36.33], [-6.32, -0.26, 35.83], [-4.75, 0.52, 34.76], [-5.54, 2.08, 33.69], [-6.32, -0.26, 33.19], [-7.1, 1.3, 32.12], [-5.54, 2.1, 31.07], [-6.3, -0.25, 30.56], [-4.76, 0.55, 29.47], [-5.58, 2.07, 28.42], [-6.37, -0.29, 27.92], [-7.25, 1.22, 26.88], [-5.68, 1.97, 25.84]], "relaxed_positions_A": [[-6.27, -2.96, 6.68], [-4.7, -2.38, 7.65], [-6.27, -1.31, 8.53], [-4.7, -3.71, 9.14], [-6.26, -4.68, 10.03], [-4.7, -0.94, 10.93], [-6.26, -3.27, 11.46], [-4.7, -2.34, 12.37], [-6.26, -1.42, 13.3], [-4.7, -3.76, 13.79], [-6.26, -4.68, 14.71], [-4.7, -0.92, 15.64], [-6.26, -3.26, 16.13], [-4.7, -2.34, 17.05], [-6.26, -1.42, 17.98], [-4.7, -3.76, 18.47], [-6.26, -4.68, 19.4], [-4.7, -0.93, 20.32], [-6.28, -3.3, 20.81], [-4.77, -2.4, 21.76], [-6.25, -1.59, 22.72], [-4.62, -3.8, 23.37], [-6.3, -4.3, 24.31], [-3.14, 1.38, 25.25], [-6.27, 1.72, 6.68], [-4.7, 2.31, 7.65], [-6.27, 3.37, 8.53], [-4.7, 0.97, 9.14], [-6.26, 0.01, 10.03], [-7.83, -5.62, 10.93], [-6.26, 1.41, 11.46], [-4.7, 2.34, 12.37], [-6.26, 3.26, 13.3], [-4.7, 0.92, 13.79], [-6.26, 0.0, 14.71], [-7.83, -5.61, 15.64], [-6.26, 1.42, 16.13], [-4.7, 2.34, 17.05], [-6.26, 3.26, 17.98], [-4.7, 0.92, 18.47], [-6.26, 0.0, 19.4], [-7.85, -5.57, 20.33], [-6.21, 1.49, 20.76], [-4.58, 2.4, 21.7], [-6.19, 3.05, 22.83], [-4.65, 0.79, 22.97], [-6.1, 1.27, 24.12], [-7.96, -5.21, 25.12], [-3.14, -2.96, 6.68], [-1.57, -2.38, 7.65], [-3.13, -1.31, 8.53], [-1.56, -3.71, 9.14], [-3.13, -4.68, 10.03], [-1.56, -0.94, 10.93], [-3.13, -3.27, 11.46], [-1.57, -2.34, 12.37], [-3.13, -1.42, 13.3], [-1.57, -3.76, 13.79], [-3.13, -4.68, 14.71], [-1.57, -0.92, 15.64], [-3.13, -3.26, 16.13], [-1.57, -2.34, 17.05], [-3.13, -1.42, 17.98], [-1.57, -3.76, 18.47], [-3.13, -4.68, 19.4], [-1.55, -0.91, 20.33], [-3.18, -3.31, 20.82], [-1.57, -2.4, 21.62], [-3.14, -1.55, 22.57], [-1.45, -3.79, 23.08], [-2.9, -4.69, 24.1], [-1.66, -1.34, 24.85], [-3.14, 1.72, 6.68], [-4.7, -7.06, 7.65], [-6.27, -6.0, 8.53], [-1.56, 0.97, 9.14], [-3.13, 0.01, 10.03], [-4.7, -5.62, 10.93], [-3.13, 1.41, 11.46], [-4.7, -7.02, 12.37], [-6.26, -6.1, 13.3], [-1.57, 0.92, 13.79], [-3.13, 0.0, 14.71], [-4.7, -5.61, 15.64], [-3.13, 1.42, 16.13], [-4.7, -7.02, 17.05], [-6.26, -6.1, 17.98], [-1.57, 0.92, 18.47], [-3.13, 0.0, 19.4], [-4.7, -5.6, 20.33], [-3.1, 1.48, 20.75], [-4.71, -6.99, 21.81], [-6.25, -6.05, 22.73], [-1.69, 0.75, 23.01], [-3.3, -0.27, 24.01], [-2.9, -6.31, 25.43], [-3.14, -7.64, 6.68], [-7.83, -2.38, 7.65], [-3.13, -6.0, 8.53], [-7.83, -3.71, 9.14], [-3.13, -9.36, 10.03], [-7.83, -0.94, 10.93], [-3.13, -7.96, 11.46], [-7.83, -2.34, 12.37], [-3.13, -6.1, 13.3], [-7.83, -3.76, 13.79], [0.0, 0.0, 14.71], [-7.83, -0.92, 15.64], [-3.13, -7.95, 16.13], [-7.83, -2.34, 17.05], [-3.13, -6.1, 17.98], [-7.83, -3.76, 18.47], [0.0, 0.0, 19.4], [-7.82, -0.89, 20.35], [-3.15, -7.9, 20.82], [-7.82, -2.33, 21.78], [-3.13, -6.05, 22.7], [-7.98, -3.78, 23.14], [-0.21, 0.02, 24.08], [-6.66, -0.31, 25.33], [-3.19, -6.51, 43.72], [-3.98, -4.95, 42.72], [-2.41, -4.17, 41.74], [-3.19, -6.51, 41.05], [-7.9, -1.04, 40.04], [-2.41, -4.16, 39.0], [-3.19, -6.5, 38.43], [-3.97, -4.94, 37.39], [-2.41, -4.16, 36.32], [-3.19, -6.5, 35.82], [-7.89, -1.04, 34.75], [-2.4, -4.16, 33.68], [-3.19, -6.5, 33.18], [-3.97, -4.94, 32.11], [-2.4, -4.16, 31.06], [-3.2, -6.5, 30.57], [-7.88, -1.06, 29.52], [-2.42, -4.17, 28.45], [-3.15, -6.55, 27.96], [-4.0, -5.02, 26.94], [-2.73, -3.82, 25.81], [-1.63, -1.82, 43.72], [-2.41, -0.26, 42.72], [-0.84, 0.52, 41.74], [-1.63, -1.82, 41.05], [-6.33, 3.65, 40.04], [-0.84, 0.53, 39.0], [-1.62, -1.81, 38.43], [-2.41, -0.25, 37.39], [-0.84, 0.52, 36.32], [-1.62, -1.82, 35.82], [-6.32, 3.65, 34.75], [-0.84, 0.53, 33.68], [-1.62, -1.81, 33.18], [-2.41, -0.25, 32.11], [-0.84, 0.52, 31.07], [-1.62, -1.82, 30.49], [-6.32, 3.64, 29.45], [-0.9, 0.49, 28.45], [-1.68, -1.8, 27.78], [-2.32, -0.15, 26.79], [-3.83, -8.69, 25.88], [-3.19, 1.3, 43.72], [-3.98, 2.86, 42.72], [-5.54, -5.73, 41.74], [-3.19, 1.3, 41.05], [-4.76, -7.28, 40.04], [-5.54, -5.72, 39.0], [-3.19, 1.31, 38.43], [-3.97, 2.87, 37.39], [-5.54, -5.72, 36.32], [-3.19, 1.31, 35.82], [-4.76, -7.28, 34.75], [-5.54, -5.72, 33.68], [-3.19, 1.31, 33.18], [-3.97, 2.87, 32.11], [-5.55, -5.71, 31.06], [-3.2, 1.3, 30.53], [-4.74, -7.3, 29.49], [-5.48, -5.71, 28.43], [-3.19, 1.36, 27.84], [-4.01, 2.83, 26.7], [-5.56, -5.49, 25.78], [-7.89, -4.95, 43.72], [-8.67, -3.39, 42.72], [-7.11, -2.61, 41.74], [-7.89, -4.95, 41.05], [-6.33, -4.16, 40.04], [-7.1, -2.6, 39.0], [-7.89, -4.94, 38.43], [-8.67, -3.38, 37.39], [-7.1, -2.6, 36.32], [-7.89, -4.94, 35.82], [-6.32, -4.16, 34.75], [-7.1, -2.6, 33.68], [-7.89, -4.94, 33.18], [-8.67, -3.38, 32.11], [-7.1, -2.59, 31.05], [-7.89, -4.92, 30.5], [-6.31, -4.16, 29.45], [-7.09, -2.6, 28.42], [-7.87, -4.96, 27.8], [-8.48, -3.29, 26.8], [-6.74, -2.93, 25.76], [-4.76, -3.38, 43.72], [-5.54, -1.83, 42.72], [-3.98, -1.04, 41.74], [-4.76, -3.39, 41.05], [-3.2, -2.6, 40.04], [-3.97, -1.04, 39.0], [-4.75, -3.38, 38.43], [-5.54, -1.82, 37.39], [-3.97, -1.04, 36.32], [-4.75, -3.38, 35.82], [-3.19, -2.6, 34.75], [-3.97, -1.04, 33.68], [-4.75, -3.38, 33.18], [-5.54, -1.82, 32.11], [-3.96, -1.05, 31.05], [-4.76, -3.38, 30.51], [-3.22, -2.56, 29.45], [-3.98, -0.98, 28.4], [-4.73, -3.33, 27.83], [-5.48, -1.72, 26.79], [-3.99, -0.96, 25.73], [-6.32, -0.26, 43.72], [-7.11, 1.3, 42.72], [-5.54, 2.08, 41.74], [-6.32, -0.26, 41.05], [-4.76, 0.52, 40.04], [-5.54, 2.09, 39.0], [-6.32, -0.25, 38.43], [-7.11, 1.31, 37.39], [-5.54, 2.09, 36.32], [-6.32, -0.25, 35.82], [-4.76, 0.53, 34.75], [-5.54, 2.09, 33.68], [-6.32, -0.25, 33.18], [-7.11, 1.31, 32.11], [-5.54, 2.1, 31.05], [-6.31, -0.25, 30.55], [-4.77, 0.55, 29.47], [-5.58, 2.07, 28.4], [-6.37, -0.28, 27.91], [-7.25, 1.23, 26.88], [-5.69, 1.97, 25.83]], "largest_force_eV_per_A": 0.057}, "notes_on_the_results": {"warnings": ["In the slab of ZrO₂, the elements' potentials have shifted from the bulk's by amounts that differ by 0.40 eV, and their mean places its edges.", "The joined cell has rearranged, moving an atom of F in ZnF₂ by 2.8 Å, and another search could end elsewhere.", "The crystals have begun to react or mix, and the values include that. These atoms have lost at least half of their shortest bonds to their own crystal, and are bonded to the other: 3 F of ZnF₂ (from Zn to Zr)."]}, "run_times": ["structure search with the learned potential PET-MAD and D3 (246 atoms): 1,161 s on 16 vCPUs (AMD EPYC).", "r²SCAN+rVV10 potentials and edges of a bulk crystal in our DFT code, 2 runs (6 atoms): 4 to 5 s each on 16 vCPUs (AMD EPYC).", "HSE06 band edges of a bulk crystal in our DFT code, 2 runs (6 atoms): 6 to 7 s each on 16 vCPUs (AMD EPYC).", "r²SCAN+rVV10 relaxation of a slab in our DFT code, 3 runs (120 to 246 atoms): 65 to 559 s each on 16 vCPUs (AMD EPYC).", "r²SCAN+rVV10 single point of a slab in our DFT code, 3 runs (120 to 246 atoms): 61 to 266 s each on 16 vCPUs (Intel Xeon)."]}